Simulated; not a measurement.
{"reaction": "Ti(N(CH3)2)2Cl2 + NH2 → Ti(CH3NCH2)(N(CH3)2)Cl2 + NH3", "what": "Abstraction in the gas: NH2 takes H from C.", "about": "One reaction of two uncharged molecules in the gas. The first is a precursor for atomic layer or chemical vapour deposition, a fragment of one or the product of its earlier exchanges, and the other a co-reactant, etchant, by-product or radical that it may meet. Such reactions run where doses overlap, and are only analogues of those on a surface. The reaction was listed by rule, so the same pair may react faster in another way, and its molecules may never have been made. Each is taken as a monomer, though some, such as BH3 and many of Al's, dimerise. Formulas show which atoms are joined, and no multiple bonds.", "method": {"program": "PySCF 2.15.1, in Gaussian basis sets with density fitting. Elements beyond Kr have scalar-relativistic core potentials, and lighter ones no relativity.", "search": "The learned potential OrbMol-v2 searched each molecule's shapes, conformers and spins. It sought the path from random guesses with the bonds half made, and by drawing the free molecules together, and followed each saddle down on both sides. Isomers of one complex are taken to interconvert freely.", "structures": "The lowest few forms of each molecule and the lowest path's saddles were relaxed in ωB97X-D3(BJ), in def2-TZVP with def2-SVP on C and H. So were that path's intermediates, and the reactants' complex and the deepest one where the potential binds them by over 34 kJ/mol, in one whole spin. That functional also gave the harmonic vibrations (by finite differences), the dipoles, the Mayer bond orders and the Hirshfeld charges, whose free atoms are spherical, spin-restricted Hartree–Fock ones.", "energies": "Single points on those structures in def2-TZVPD, with no counterpoise correction. ωB97M-V is the main method, and each molecule has the spin that is lowest in it. Open shells are unrestricted, and so is a singlet saddle, pair's complex or molecule with a partly filled d shell, where ωB97X-D3(BJ) finds that lower. Those states were tested for stability only in that functional, from which the others start. The d⁰ molecules of Cr, Ru and Os were tested too, unless a doubt says otherwise, but are taken as open shells only where all four functionals prefer that by 8 kJ/mol or more, since exact exchange favours it. Other singlet molecules are restricted and untested. r²SCAN has no exact exchange, and usually puts barriers too low. Spin–orbit coupling is left out, but for the levels of free O, OH and halogen atoms, which are from separate first-order PBE0 runs in our DFT code.", "thermal_terms": "Ideal gases at 1 bar, of rigid rotors with unscaled harmonic vibrations, each in one conformer. The entropy of modes under about 100 cm⁻¹ is damped by Grimme's formula. All the methods share these terms.", "rates": "Transition-state theory from the free reactants over each saddle, with Eckart's tunnelling. That is in series with their meeting, as hard spheres 5 Å across, and with the products' parting, by detailed balance with such a meeting (or for a single product, with its falling apart at kT/h). They're forward rates, in the limit of high pressure, with any complex in a steady state. An error of 10 kJ/mol changes one eightfold at 300 °C. The shared entropies' error can be tenfold too, and isn't in the spread.", "starts": "The second search also started from like pairs' saddles."}, "known_errors": ["Against measurements on small molecules, ωB97M-V missed three of our five marks. Its reaction enthalpies are off by 7 kJ/mol on average (8%) in 27 cases with no transition metal, which passed, and by 20 (24%) in 14 with one, which missed. Its 16 rates of abstraction are off threefold on average, which passed. Its 12 other rates are off twentyfold, and their changes between like cases by 106%, which missed. The worst are its only two of transition metals: Ti(NMe2)4 with NH3 is ten million times too slow, for no known reason, and Fe(CO)4 with H2, which changes spin, 20,000 times too fast. Its 20 activation energies are off by 7 kJ/mol (42%), which missed. In that order CCSD(T), which lacks that Ti case, is off by 6%, 16%, elevenfold, eightfold and 21%. Four more cases have no calculated rate. Nearly all the rates are of silanes and germanes, and none is of Mo, W, Ru, Rh or Ir, nor of an exchange between centres, a silylation, an addition to an oxo or a transfer of O.", "In 47 random cases with a rate, most of them small, a separate search from other random starts gave one over ten times higher in 1 (2%), by 300,000 times, and over ten times lower in 2.", "DFT refines only the potential's lowest saddle for a stage, unless that fails. "], "molecules": {"Ti(N(CH3)2)2Cl2": {"spin": "singlet", "reacting_bonds": ["C–H 1.11 Å, order 0.95"], "dipole_D": 4.69, "symmetry_number": 1}, "NH2": {"spin": "doublet", "dipole_D": 1.95, "symmetry_number": 2}, "Ti(CH3NCH2)(N(CH3)2)Cl2": {"spin": "doublet", "dipole_D": 6.89, "symmetry_number": 1}, "NH3": {"spin": "singlet", "reacting_bonds": ["N–H 1.01 Å, order 1.00"], "charges_e": ["N -0.33"], "dipole_D": 1.7, "symmetry_number": 3}}, "reaction_enthalpy_at_298_K_kJ_mol": {"ωB97M-V": -141.0, "PW6B95-D3(BJ)": -127.6, "PBE0-D3(BJ)": -110.5, "r²SCAN-D4": -77.0, "range": "64.0 kJ/mol, 56% of their mean size", "signs": "agree"}, "of_which_zero_point_kJ_mol": 8.8, "reaction_entropy_at_298_K_J_mol_K": 6.6, "ωB97M-V_reaction_free_energy_at_1_bar_kJ_mol": {"100 °C": -143.1, "200 °C": -143.0, "300 °C": -142.8, "400 °C": -142.5}, "paths": [{"whole_spin": "doublet", "tries": 226, "path": "The lowest that one search found. A lower one may exist.", "another_search": "Those tries were in two searches, and the other's path is 1.5 powers of ten slower at 300 °C in ωB97M-V.", "stages": [{"saddle_between": "the reactants' complex and the products' complex, by descents on the potential, whose saddle is like this one", "imaginary_mode_cm-1": "1335i", "enthalpy_over_the_free_reactants_at_298_K_kJ_mol": {"ωB97M-V": -14.5, "PW6B95-D3(BJ)": -21.7, "PBE0-D3(BJ)": -26.1, "r²SCAN-D4": -32.3, "range": "17.8 kJ/mol, 75% of their mean size", "signs": "agree"}, "of_which_zero_point_kJ_mol": 3.4, "entropy_at_298_K_J_mol_K": -167.5, "parting": ["C–H 1.31 Å, order 0.60"], "forming": ["N–H 1.44 Å, order 0.31"], "other_bonds_between_the_two": ["Ti–N 2.06 Å, order 0.81"], "charge_on_the_first_reactants_atoms_e": 0.05, "spin_on_them": 0.91, "structure_Å": "Ti 0.00 0.00 0.00; C 2.39 0.31 -1.62; H 3.02 -0.51 -2.01; H 3.01 1.21 -1.52; H 1.60 0.52 -2.36; N 1.79 -0.06 -0.35; C 2.75 -0.41 0.69; H 3.45 0.42 0.87; H 2.22 -0.64 1.63; H 3.33 -1.30 0.40; C 0.31 -2.90 -0.36; H -0.37 -2.25 -1.27; H 1.30 -2.68 -0.79; H 0.11 -3.97 -0.23; N -0.05 -2.05 0.66; C -0.95 -2.58 1.67; H -0.80 -2.05 2.62; H -0.79 -3.66 1.82; H -2.00 -2.42 1.38; Cl -0.55 1.98 -0.99; Cl -0.52 0.60 2.10; N -1.00 -0.97 -1.52; H -1.01 -0.49 -2.41; H -1.97 -1.18 -1.29"}], "lowest_complexes_found": [{"what": "the products' complex", "enthalpy_over_the_free_reactants_at_298_K_kJ_mol": {"ωB97M-V": -235.0, "PW6B95-D3(BJ)": -215.7, "PBE0-D3(BJ)": -201.0, "r²SCAN-D4": -163.2, "range": "71.8 kJ/mol, 35% of their mean size", "signs": "agree"}, "entropy_at_298_K_J_mol_K": -137.2, "parting": ["C–H 5.34 Å, order 0.00"], "forming": ["N–H 1.02 Å, order 0.96"], "other_bonds_between_the_two": ["Ti–N 2.24 Å, order 0.41"], "charge_on_the_first_reactants_atoms_e": -0.1, "spin_on_them": 0.98}, {"what": "the reactants' complex", "enthalpy_over_the_free_reactants_at_298_K_kJ_mol": {"ωB97M-V": -100.6, "PW6B95-D3(BJ)": -99.3, "PBE0-D3(BJ)": -97.3, "r²SCAN-D4": -100.6, "range": "3.3 kJ/mol, 3% of their mean size", "signs": "agree"}, "entropy_at_298_K_J_mol_K": -148.1, "parting": ["C–H 1.10 Å, order 0.95"], "forming": ["N–H 2.78 Å, order 0.00"], "other_bonds_between_the_two": ["Ti–N 1.89 Å, order 1.20"], "charge_on_the_first_reactants_atoms_e": 0.13, "spin_on_them": 0.98}]}], "rates": {"°C": [100, 200, 300, 400], "log10_rate_constant_cm3_per_molecule_and_s": {"ωB97M-V": [-13.1, -13.4, -13.5, -13.6], "PW6B95-D3(BJ)": [-12.1, -12.6, -12.9, -13.0], "PBE0-D3(BJ)": [-11.5, -12.1, -12.5, -12.7], "r²SCAN-D4": [-10.7, -11.4, -11.9, -12.2], "range": [2.4, 2.0, 1.6, 1.4]}, "ωB97M-V_log10_chance_per_collision": [-3.9, -4.2, -4.4, -4.5], "ωB97M-V_limited_at_300_°C_by": "a saddle", "ωB97M-V_tunnelling_factor_at_the_highest_saddle": [1.0, 1.0, 1.0, 1.0]}, "doubts": ["Some of these results are doubtful; see the notes after them."], "notes_on_the_results": {"doubts": ["Its highest saddle lies below the free reactants in electronic energy, where transition-state theory overstates the rate. No barrier was sought on the way into the complex before it."]}, "run_times": ["search over shapes, conformers and spins, with the learned potential OrbMol-v2, 4 runs (3 to 21 atoms): 9 to 111 s each on 4 vCPUs (AMD EPYC).", "ωB97X-D3(BJ) relaxations and vibrations, and single points in four functionals, in PySCF, 2 runs (20 to 21 atoms): 2,539 to 4,283 s each on 8 vCPUs (AMD EPYC).", "ωB97X-D3(BJ) relaxations and vibrations, and single points in four functionals, in PySCF, 2 runs (3 to 4 atoms): 12 to 16 s each on 4 vCPUs (AMD EPYC).", "search for a reaction's path, with the learned potential OrbMol-v2, 2 runs (24 atoms): 719 to 925 s each on 16 vCPUs (AMD EPYC).", "ωB97X-D3(BJ) saddle search and vibrations, and single points in four functionals, in PySCF, 2 runs (24 atoms): 3,701 to 4,408 s each on 16 vCPUs (AMD EPYC).", "ωB97X-D3(BJ) relaxation of a complex, its vibrations, and single points in four functionals, in PySCF, 4 runs (24 atoms): 3,288 to 8,735 s each on 16 vCPUs (AMD EPYC, Intel Xeon)."]}